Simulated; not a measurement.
{"material": "F-43m ZnTe(110) on Fm-3m Mg₂Sn(111)", "family": "junctions of semiconductors and insulators", "design": {"substrate": "Mg2Sn", "film": "ZnTe", "fit": 1}, "method": "One abrupt interface between two stoichiometric slabs in vacuum, at 0 K, with the film strained to the substrate. Indices are on the axes of each space group's standard setting. Each crystal was relaxed beforehand in r²SCAN+rVV10 in VASP. The learned potential PET-MAD ranked its faces and endings, and with D3 chose the arrangement, and but for magnetic metals and some other magnets set the film's thinning and inner displacements and each slab's far face, which DFT holds as they are. r²SCAN+rVV10 in our DFT code (PAW, 480 eV, dipole correction) relaxed up to 6 Å on each side of the interface, and the same atoms of each slab alone, for up to three pairs of endings. The values are those of the pair with the highest work of separation less the cost of its two cuts, which is the potential's less what the bare slabs gain in DFT. Band edges are those of the unstrained bulk crystals in HSE06, plus any spin–orbit shift from r²SCAN in VASP, lined up by the atoms' potentials in each slab's middle, and followed to the interface along any field there.", "check_against_measurements": {"summary": "The valence offsets were compared with published measurements on 103 pairs, whatever face was measured, and the conduction offsets on 40, many of them derived from measured gaps. They were 0.91 and 0.93 eV off (root mean square). Half of the valence offsets were within 0.38 eV, but 19 missed by over 1 eV, and the worst by 3.9 eV. Sorted afterwards, those with a face that is said to be made neutral by a partly filled plane, or with a warning of a field, did no better than predicting no change, and those with a gap of over 6 eV were about 1.2 eV off. The work and the dipole are unchecked. About a fifth of the library was added after this comparison: most of its magnets, ordered alloys and semimetals, every crystal of over 24 atoms, and those with Pr, Nd or a noble gas.", "properties": {"valence offset": {"bar": "missed, with a mean error in a change of 0.92 eV, against a bar of 0.35 and 1.76 for predicting no change", "least_change_taken_as_resolved": "0.95 eV"}, "conduction offset": {"bar": "missed, with a mean error in a change of 0.70 eV, against a bar of 0.35 and 1.42 for predicting no change", "least_change_taken_as_resolved": "0.95 eV"}}}, "known_limit": "Our DFT code often warns that a k-mesh, which is shifted off Γ, lacks the crystal's symmetry. For 107 bulk crystals with that warning, the HSE06 gaps were within 0.1 eV of VASP's. Its effect on the slabs is untested.", "warnings": ["Nothing tests how far the two crystals would react in time, or whether this interface could be grown. Other faces, endings or oxygen contents can give very different values."], "caution": "Some of these results are doubtful; see the notes after them.", "substrate": {"formula": "Mg2Sn", "space_group": "Fm-3m", "lattice_lengths_A": [6.737, 6.737, 6.737], "face": "(111)", "cells_in_the_ending": 1, "outer_planes_before_relaxing": "Mg, Sn at 1.0 Å, Mg at 1.9 Å", "on_the_relaxed_bare_face": "each element's outermost atom lies at a depth of 0.0 Å for Mg and 0.6 Å for Sn", "hse06_gap_eV": 0.04, "r2scan_rvv10_gap_without_spin_orbit_coupling_eV": 0.2, "spin_orbit_coupling_included": true, "bare_ionisation_energy_eV": 3.21, "bare_electron_affinity_eV": 3.17}, "film": {"formula": "ZnTe", "space_group": "F-43m", "lattice_lengths_A": [6.085, 6.085, 6.085], "face": "(110)", "cells_in_the_ending": 1, "outer_planes_before_relaxing": "ZnTe, ZnTe at 2.2 Å", "on_the_relaxed_bare_face": "each element's outermost atom lies at a depth of 0.0 Å for Te and 0.8 Å for Zn", "note": "The lattice lengths are the unstrained crystal's, and the bare levels the strained film's.", "hse06_gap_eV": 2.03, "r2scan_rvv10_gap_without_spin_orbit_coupling_eV": 1.83, "spin_orbit_coupling_included": true, "bare_ionisation_energy_eV": 5.34, "bare_electron_affinity_eV": 3.3}, "fit": "4 cells of ZnTe(110) on 5 of Mg₂Sn(111), with [1-10] along [1-21], in 98.3 Å² and 162 atoms; the film is strained by −2.1% and −4.1% in the plane and +2.3% along its normal", "values": {"valence_offset_eV": -1.03, "conduction_offset_eV": 0.96, "work_of_separation_J_per_m2": 0.46, "shortest_distance_across_A": 2.74, "interface_dipole_eV": 1.09, "alignment": "straddling (type I), with the lower conduction edge in Mg₂Sn and the higher valence edge in Mg₂Sn"}, "standard_errors": {}, "definitions": {"valence_offset_eV": "The film's valence edge less the substrate's.", "conduction_offset_eV": "The film's conduction edge less the substrate's.", "work_of_separation_J_per_m2": "The energy to part the interface into two relaxed slabs, with the film still strained.", "shortest_distance_across_A": "The shortest distance between an atom of the substrate and one of the film.", "interface_dipole_eV": "How far joining raises the film's levels against the substrate's, from where a common vacuum level puts them."}, "search": ["the learned potential PET-MAD, with D3's dispersion, relaxed 32 placings, and has a work of separation of 0.52 J/m² for this one", "Mg₂Sn ends, before relaxing and in one cell of its face, in Mg, Sn at 1.0 Å, Mg at 1.9 Å", "ZnTe ends, before relaxing and in one cell of its face, in ZnTe, ZnTe at 2.2 Å"], "other_endings": [], "bonding": "shortest distance across 2.74 Å (Te–Mg, the film's atom first); contacts within 1.17 times their covalent radii and 0.7 Å of both atoms' shortest: Te–Mg 5.1 per nm² at 2.74–3.25 Å, Zn–Sn 3.1 per nm² at 2.76–2.91 Å, Zn–Mg 1.0 per nm² at 3.01 Å", "structure": {"cell_A": [[0.0, 8.252, 0.0], [-11.91, -4.126, 0.0], [0.0, 0.0, 56.0]], "symbols": "Mg Sn Mg Mg Sn Mg Mg Sn Mg Mg Sn Mg Mg Sn Mg Mg Sn Mg Mg Sn Mg Mg Sn Mg Mg Sn Mg Mg Sn Mg Mg Sn Mg Mg Sn Mg Mg Sn Mg Mg Sn Mg Mg Sn Mg Mg Sn Mg Mg Sn Mg Mg Sn Mg Mg Sn Mg Mg Sn Mg Mg Sn Mg Mg Sn Mg Mg Sn Mg Mg Sn Mg Mg Sn Mg Mg Sn Mg Mg Sn Mg Mg Sn Mg Mg Sn Mg Mg Sn Mg Zn Te Zn Te Zn Te Zn Te Zn Te Zn Te Zn Te Zn Te Zn Te Zn Te Zn Te Zn Te Zn Te Zn Te Zn Te Zn Te Zn Te Zn Te Zn Te Zn Te Zn Te Zn Te Zn Te Zn Te Zn Te Zn Te Zn Te Zn Te Zn Te Zn Te Zn Te Zn Te Zn Te Zn Te Zn Te Zn Te", "substrate_atoms": 90, "positions_from_the_learned_potential_A": [[-9.53, -0.0, 7.38], [-7.15, 1.37, 8.03], [-9.53, 2.75, 9.12], [-7.14, 1.37, 11.0], [-9.53, 2.75, 12.01], [-9.53, 0.0, 12.98], [-9.53, 2.75, 14.92], [-9.53, 0.0, 15.9], [-7.15, 1.38, 16.87], [-9.53, 0.0, 18.81], [-7.15, 1.38, 19.79], [-9.53, 2.75, 20.76], [-7.15, 1.38, 22.7], [-9.53, 2.75, 23.68], [-9.55, -0.01, 24.71], [-9.52, 2.77, 26.58], [-9.59, -0.04, 27.87], [-7.22, 1.51, 28.35], [-4.76, -0.0, 7.38], [-2.38, 1.37, 8.03], [-4.76, 2.75, 9.12], [-2.38, 1.37, 11.0], [-4.76, 2.75, 12.01], [-4.76, 0.0, 12.98], [-4.76, 2.75, 14.92], [-4.76, 0.0, 15.9], [-2.38, 1.38, 16.87], [-4.76, 0.0, 18.81], [-2.38, 1.38, 19.79], [-4.76, 2.75, 20.76], [-2.38, 1.38, 22.7], [-4.76, 2.75, 23.68], [-4.75, 0.0, 24.67], [-4.74, 2.75, 26.58], [-4.7, 0.04, 27.73], [-2.27, 1.5, 28.57], [-7.14, 4.13, 7.38], [-4.76, 5.5, 8.03], [-7.14, -1.38, 9.12], [-4.76, 5.5, 11.0], [-7.15, -1.38, 12.01], [-7.15, 4.13, 12.98], [-7.15, -1.38, 14.92], [-7.15, 4.13, 15.9], [-4.76, 5.5, 16.87], [-7.15, 4.13, 18.81], [-4.76, 5.5, 19.79], [-7.15, -1.38, 20.76], [-4.76, 5.5, 22.7], [-7.15, -1.38, 23.68], [-7.15, 4.12, 24.56], [-7.17, -1.35, 26.62], [-7.12, 4.14, 27.33], [-4.83, 5.48, 28.39], [-11.91, 4.13, 7.38], [-9.53, -2.75, 8.03], [-11.91, -1.38, 9.12], [-9.53, -2.75, 11.0], [-11.91, -1.38, 12.01], [0.0, 0.0, 12.98], [-11.91, -1.38, 14.92], [0.0, 0.0, 15.9], [-9.53, -2.75, 16.87], [0.0, 0.0, 18.81], [-9.53, -2.75, 19.79], [-11.91, -1.38, 20.76], [-9.53, -2.75, 22.7], [-0.0, 2.75, 23.68], [-11.87, 4.13, 24.69], [-11.9, -1.36, 26.61], [-11.75, -4.04, 27.63], [-9.15, -2.81, 28.8], [-2.38, 4.13, 7.38], [-0.0, 5.5, 8.03], [-2.38, 6.87, 9.12], [-11.91, 1.37, 11.0], [-2.38, 6.88, 12.01], [-2.38, 4.13, 12.98], [-2.38, 6.88, 14.92], [-2.38, 4.13, 15.9], [-0.0, 5.5, 16.87], [-2.38, 4.13, 18.81], [0.0, 5.5, 19.79], [-2.38, 6.88, 20.76], [0.0, 5.5, 22.7], [-2.38, 6.88, 23.68], [-2.4, 4.13, 24.66], [-2.38, 6.94, 26.62], [-2.46, 4.16, 27.52], [-0.15, 5.57, 28.26], [-5.53, -0.2, 47.84], [-0.83, 5.99, 48.62], [-2.04, 5.99, 46.3], [-3.62, -0.2, 46.13], [-11.02, 3.92, 43.95], [-0.68, 5.98, 44.02], [-2.07, 5.98, 41.79], [-3.63, -0.21, 41.79], [-5.05, -0.21, 39.59], [-0.65, 5.98, 39.59], [-2.07, 5.98, 37.39], [-3.63, -0.21, 37.39], [-5.0, -0.19, 35.14], [-0.6, 6.0, 35.23], [-2.04, 6.03, 33.1], [-3.64, -0.22, 32.85], [-5.0, -0.2, 30.49], [-0.57, 5.96, 30.94], [-11.48, 3.93, 47.84], [-6.79, 1.86, 48.62], [-8.0, 1.86, 46.3], [-9.58, 3.93, 46.13], [-5.07, 3.92, 43.95], [-6.63, 1.86, 44.02], [-8.03, 1.85, 41.79], [-9.58, 3.92, 41.79], [-11.0, 3.92, 39.59], [-6.61, 1.85, 39.59], [-8.03, 1.85, 37.39], [-9.58, 3.92, 37.39], [-10.94, 3.93, 35.15], [-6.62, 1.84, 35.21], [-8.17, 1.85, 33.13], [-9.63, 3.97, 32.85], [-11.19, 4.03, 30.53], [-6.64, 1.79, 31.0], [-5.53, 3.93, 47.84], [-0.83, 1.86, 48.62], [-2.04, 1.86, 46.3], [-3.62, 3.93, 46.13], [-11.02, -0.21, 43.95], [-0.68, 1.86, 44.02], [-2.07, 1.85, 41.79], [-3.63, 3.92, 41.79], [-5.05, 3.92, 39.59], [-0.65, 1.85, 39.59], [-2.07, 1.85, 37.39], [-3.63, 3.92, 37.39], [-5.08, 3.92, 35.26], [-0.64, 1.84, 35.23], [-2.07, 1.83, 33.09], [-3.58, 3.95, 33.13], [-5.41, 3.95, 31.37], [-0.76, 2.0, 30.87], [-11.48, -0.2, 47.84], [-6.79, -2.26, 48.62], [-8.0, -2.26, 46.3], [-9.58, -0.2, 46.13], [-5.07, -0.21, 43.95], [-6.63, -2.27, 44.02], [-8.03, -2.27, 41.79], [-9.58, -0.21, 41.79], [-11.0, -0.21, 39.59], [-6.61, -2.27, 39.59], [-8.03, -2.27, 37.39], [-9.58, -0.21, 37.39], [-10.99, -0.22, 35.18], [-6.58, -2.25, 35.23], [-8.03, -2.27, 33.1], [-9.62, -0.25, 32.91], [-10.82, -0.21, 30.5], [-6.75, -2.23, 30.76]], "relaxed_positions_A": [[-9.53, -0.0, 7.38], [-7.15, 1.37, 8.03], [-9.53, 2.75, 9.12], [-7.14, 1.37, 11.0], [-9.53, 2.75, 12.01], [-9.53, 0.0, 12.98], [-9.53, 2.75, 14.92], [-9.53, 0.0, 15.9], [-7.15, 1.38, 16.87], [-9.53, 0.0, 18.81], [-7.15, 1.38, 19.79], [-9.53, 2.75, 20.76], [-7.15, 1.38, 22.7], [-9.53, 2.75, 23.68], [-9.56, -0.01, 24.7], [-9.5, 2.78, 26.58], [-9.58, -0.03, 27.89], [-7.19, 1.5, 28.35], [-4.76, -0.0, 7.38], [-2.38, 1.37, 8.03], [-4.76, 2.75, 9.12], [-2.38, 1.37, 11.0], [-4.76, 2.75, 12.01], [-4.76, 0.0, 12.98], [-4.76, 2.75, 14.92], [-4.76, 0.0, 15.9], [-2.38, 1.38, 16.87], [-4.76, 0.0, 18.81], [-2.38, 1.38, 19.79], [-4.76, 2.75, 20.76], [-2.38, 1.38, 22.7], [-4.76, 2.75, 23.68], [-4.75, 0.0, 24.66], [-4.73, 2.76, 26.57], [-4.7, 0.03, 27.74], [-2.27, 1.47, 28.56], [-7.14, 4.13, 7.38], [-4.76, 5.5, 8.03], [-7.14, -1.38, 9.12], [-4.76, 5.5, 11.0], [-7.15, -1.38, 12.01], [-7.15, 4.13, 12.98], [-7.15, -1.38, 14.92], [-7.15, 4.13, 15.9], [-4.76, 5.5, 16.87], [-7.15, 4.13, 18.81], [-4.76, 5.5, 19.79], [-7.15, -1.38, 20.76], [-4.76, 5.5, 22.7], [-7.15, -1.38, 23.68], [-7.14, 4.12, 24.56], [-7.17, -1.37, 26.62], [-7.12, 4.13, 27.35], [-4.82, 5.45, 28.4], [-11.91, 4.13, 7.38], [-9.53, -2.75, 8.03], [-11.91, -1.38, 9.12], [-9.53, -2.75, 11.0], [-11.91, -1.38, 12.01], [0.0, 0.0, 12.98], [-11.91, -1.38, 14.92], [0.0, 0.0, 15.9], [-9.53, -2.75, 16.87], [0.0, 0.0, 18.81], [-9.53, -2.75, 19.79], [-11.91, -1.38, 20.76], [-9.53, -2.75, 22.7], [0.0, 2.75, 23.68], [-11.86, 4.13, 24.66], [-11.89, -1.36, 26.62], [-11.75, -4.06, 27.64], [-9.2, -2.81, 28.71], [-2.38, 4.13, 7.38], [-0.0, 5.5, 8.03], [-2.38, 6.87, 9.12], [-11.91, 1.37, 11.0], [-2.38, 6.88, 12.01], [-2.38, 4.13, 12.98], [-2.38, 6.88, 14.92], [-2.38, 4.13, 15.9], [0.0, 5.5, 16.87], [-2.38, 4.13, 18.81], [0.0, 5.5, 19.79], [-2.38, 6.88, 20.76], [0.0, 5.5, 22.7], [-2.38, 6.88, 23.68], [-2.41, 4.13, 24.66], [-2.4, 6.91, 26.63], [-2.45, 4.14, 27.52], [-0.14, 5.56, 28.25], [-5.53, -0.19, 47.86], [-0.84, 6.0, 48.64], [-2.05, 6.0, 46.31], [-3.63, -0.19, 46.15], [-11.03, 3.93, 43.97], [-0.68, 6.0, 44.04], [-2.08, 5.99, 41.81], [-3.63, -0.2, 41.81], [-5.05, -0.2, 39.61], [-0.66, 5.99, 39.61], [-2.08, 5.99, 37.41], [-3.63, -0.2, 37.41], [-5.0, -0.18, 35.14], [-0.6, 6.01, 35.26], [-2.04, 6.03, 33.13], [-3.64, -0.22, 32.86], [-4.99, -0.19, 30.48], [-0.64, 5.95, 30.94], [-11.49, 3.94, 47.86], [-6.79, 1.88, 48.64], [-8.0, 1.87, 46.31], [-9.58, 3.94, 46.15], [-5.07, 3.93, 43.97], [-6.64, 1.87, 44.04], [-8.03, 1.86, 41.81], [-9.59, 3.93, 41.81], [-11.01, 3.93, 39.61], [-6.61, 1.87, 39.61], [-8.03, 1.86, 37.41], [-9.59, 3.93, 37.41], [-10.93, 3.94, 35.13], [-6.63, 1.85, 35.23], [-8.18, 1.87, 33.12], [-9.64, 3.98, 32.83], [-11.29, 4.01, 30.5], [-6.63, 1.8, 31.01], [-5.53, 3.94, 47.86], [-0.84, 1.88, 48.64], [-2.05, 1.87, 46.31], [-3.63, 3.94, 46.15], [-11.03, -0.19, 43.97], [-0.68, 1.87, 44.04], [-2.08, 1.86, 41.81], [-3.63, 3.93, 41.81], [-5.05, 3.93, 39.61], [-0.66, 1.87, 39.61], [-2.08, 1.86, 37.41], [-3.63, 3.93, 37.41], [-5.09, 3.92, 35.27], [-0.64, 1.84, 35.25], [-2.07, 1.83, 33.09], [-3.59, 3.95, 33.14], [-5.43, 3.98, 31.39], [-0.75, 2.04, 30.88], [-11.49, -0.19, 47.86], [-6.79, -2.25, 48.64], [-8.0, -2.25, 46.31], [-9.58, -0.19, 46.15], [-5.07, -0.19, 43.97], [-6.64, -2.26, 44.04], [-8.03, -2.26, 41.81], [-9.59, -0.2, 41.81], [-11.01, -0.2, 39.61], [-6.61, -2.26, 39.61], [-8.03, -2.26, 37.41], [-9.59, -0.2, 37.41], [-10.99, -0.22, 35.17], [-6.59, -2.24, 35.25], [-8.03, -2.27, 33.11], [-9.63, -0.24, 32.92], [-10.8, -0.17, 30.48], [-6.76, -2.2, 30.78]], "largest_force_eV_per_A": 0.038}, "notes_on_the_results": {"warnings": ["r²SCAN all but closes Mg₂Sn's gap, so its edges are less sure."]}, "run_times": ["structure search with the learned potential PET-MAD and D3 (162 atoms): 162 s on 16 vCPUs (Intel Xeon).", "r²SCAN+rVV10 potentials and edges of a bulk crystal in our DFT code, 2 runs (2 to 3 atoms): 4 s each on 16 vCPUs (AMD EPYC).", "HSE06 band edges of a bulk crystal in our DFT code, 2 runs (2 to 3 atoms): 6 to 26 s each on 16 vCPUs (AMD EPYC, Intel Xeon).", "r²SCAN+rVV10 relaxation of a slab in our DFT code, 3 runs (72 to 162 atoms): 45 to 283 s each on 16 vCPUs (AMD EPYC).", "r²SCAN+rVV10 single point of a slab in our DFT code, 3 runs (72 to 162 atoms): 63 to 335 s each on 16 vCPUs (AMD EPYC)."]}